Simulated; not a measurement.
{"material": "amorphous Si₉₀Al₁₀ oxynitride with 35% N", "family": "silicate, aluminate and oxynitride glasses", "design": {"Al": 10, "Mg": 0, "Sr": 0, "La": 0, "Y": 0, "Sc": 0, "Ta": 0, "Ti": 0, "nitrogen": 35}, "nominal_atomic_percent": {"Si": 33.84, "Al": 3.76, "O": 40.56, "N": 21.84}, "method": "One small cell of this glass, which a learned potential quenched from the melt. r²SCAN in the DFT code relaxed the atoms without spin, in a cell whose volume the potential had set, and HSE06 was run on the result. A gap lies between a cell's highest filled and lowest empty levels at Γ, so tail and defect states count. The formation energy is from the elements' crystals and O₂ and N₂ molecules, with no correction. The quench is many orders of magnitude faster than any real melt's, and the glass has no hydrogen or pores, so a deposited film may be denser or lighter. This composition may crystallise, unmix or lose nitrogen when it is really melted.", "check_against_measurements": "None of these values has been checked against measurements.", "atoms_in_the_cell": {"Al": 3, "N": 17, "O": 31, "Si": 26}, "shows_crystalline_order": false, "formation_energy_ev_per_atom": -2.16, "r2scan_gap_ev": 3.17, "hse06_gap_ev": 4.173, "relaxation": {"converged": true, "steps": 6, "energy_change_ev": -0.139, "largest_force_left_ev_per_angstrom": 0.053}, "structure_from_the_learned_potential": {"cubic_cell_side_angstrom": 9.925, "positions_angstrom": {"Al": [[0.664, 9.793, 8.043], [1.898, 4.186, 8.23], [1.421, 4.454, 4.908]], "N": [[7.165, 0.438, 6.851], [5.513, 3.65, 1.262], [3.368, 7.811, 9.142], [7.481, 2.771, 2.484], [9.344, 7.455, 3.085], [1.427, 5.77, 9.012], [2.355, 2.939, 4.138], [9.848, 1.019, 9.44], [2.035, 1.087, 1.603], [5.298, 9.759, 9.15], [8.041, 3.808, 9.715], [6.311, 4.879, 7.32], [7.723, 5.596, 2.113], [1.945, 8.015, 1.69], [0.785, 7.954, 7.921], [2.382, 0.458, 8.713], [9.305, 7.12, 0.393]], "O": [[8.725, 5.893, 7.95], [0.016, 0.51, 6.584], [2.805, 3.609, 1.581], [3.922, 4.188, 8.86], [5.465, 2.301, 7.981], [3.825, 1.009, 5.594], [1.621, 2.972, 9.404], [0.944, 9.496, 3.745], [3.81, 5.876, 1.031], [8.599, 2.027, 4.878], [5.735, 9.262, 4.77], [7.578, 5.896, 4.879], [4.191, 3.545, 6.14], [0.218, 2.651, 2.613], [9.853, 4.939, 4.033], [1.428, 4.078, 6.598], [7.041, 8.375, 1.13], [7.328, 1.263, 9.464], [6.653, 7.596, 6.63], [3.499, 9.674, 3.348], [8.578, 2.581, 7.522], [2.417, 5.901, 4.551], [8.347, 8.857, 5.033], [4.542, 8.405, 1.418], [5.012, 2.437, 3.779], [5.007, 6.12, 5.209], [3.165, 6.294, 7.05], [6.798, 6.114, 9.673], [3.437, 8.258, 5.519], [5.7, 0.788, 1.793], [8.661, 0.372, 2.882]], "Si": [[0.385, 7.374, 1.706], [1.516, 1.444, 9.863], [3.483, 6.616, 5.484], [6.419, 6.084, 6.008], [5.818, 2.306, 2.373], [7.492, 5.052, 8.6], [4.981, 3.77, 7.548], [2.225, 7.013, 8.159], [3.684, 9.42, 8.868], [2.092, 9.586, 2.573], [6.297, 0.949, 8.262], [3.406, 7.411, 0.884], [6.943, 8.998, 5.843], [9.916, 6.66, 8.754], [5.758, 9.36, 0.915], [4.018, 4.29, 0.72], [1.884, 2.607, 2.535], [8.623, 5.869, 3.622], [4.126, 9.54, 4.815], [7.264, 4.07, 1.364], [7.652, 6.872, 0.919], [8.628, 2.203, 9.144], [9.286, 9.06, 3.747], [8.625, 1.395, 6.391], [8.781, 1.985, 3.238], [3.81, 2.513, 4.904]]}}, "structure_relaxed_by_dft": {"cubic_cell_side_angstrom": 9.925, "positions_angstrom": {"Al": [[0.644, 9.803, 8.033], [1.845, 4.186, 8.211], [1.41, 4.464, 4.909]], "N": [[7.174, 0.444, 6.848], [5.508, 3.634, 1.281], [3.381, 7.801, 9.111], [7.482, 2.761, 2.488], [9.317, 7.466, 3.067], [1.427, 5.768, 9.019], [2.354, 2.937, 4.144], [9.866, 1.034, 9.431], [2.053, 1.094, 1.596], [5.299, 9.774, 9.151], [8.042, 3.797, 9.731], [6.316, 4.886, 7.321], [7.689, 5.584, 2.13], [1.941, 8.028, 1.661], [0.777, 7.963, 7.949], [2.376, 0.436, 8.7], [9.301, 7.096, 0.398]], "O": [[8.748, 5.86, 7.947], [0.033, 0.545, 6.566], [2.814, 3.621, 1.592], [3.947, 4.185, 8.87], [5.494, 2.311, 7.98], [3.831, 0.998, 5.608], [1.652, 2.967, 9.39], [0.946, 9.477, 3.727], [3.838, 5.876, 1.051], [8.617, 2.04, 4.872], [5.74, 9.263, 4.771], [7.579, 5.93, 4.889], [4.183, 3.541, 6.152], [0.232, 2.649, 2.602], [9.835, 4.94, 4.015], [1.357, 4.079, 6.593], [7.031, 8.365, 1.132], [7.332, 1.251, 9.471], [6.648, 7.613, 6.635], [3.496, 9.669, 3.361], [8.564, 2.581, 7.529], [2.429, 5.893, 4.543], [8.359, 8.867, 5.043], [4.516, 8.429, 1.39], [5.012, 2.407, 3.786], [5.005, 6.119, 5.224], [3.117, 6.28, 7.032], [6.82, 6.114, 9.669], [3.445, 8.257, 5.538], [5.709, 0.774, 1.804], [8.665, 0.375, 2.882]], "Si": [[0.365, 7.431, 1.687], [1.535, 1.444, 9.841], [3.475, 6.61, 5.486], [6.416, 6.102, 6.017], [5.82, 2.298, 2.39], [7.509, 5.04, 8.603], [4.987, 3.769, 7.55], [2.212, 7.009, 8.155], [3.679, 9.425, 8.909], [2.102, 9.592, 2.568], [6.313, 0.958, 8.266], [3.402, 7.398, 0.841], [6.949, 9.007, 5.842], [9.921, 6.656, 8.746], [5.761, 9.362, 0.906], [4.019, 4.283, 0.721], [1.901, 2.603, 2.54], [8.602, 5.872, 3.621], [4.136, 9.531, 4.828], [7.248, 4.054, 1.372], [7.643, 6.859, 0.943], [8.629, 2.193, 9.145], [9.284, 9.063, 3.746], [8.634, 1.415, 6.382], [8.798, 1.986, 3.234], [3.803, 2.504, 4.911]]}}, "run_times": ["a learned potential's quench at 7 K/ps in LAMMPS, 4 melts to a run, 4 runs (399 atoms): 4,782 to 5,198 s each on 4 vCPUs (AMD EPYC).", "a learned potential's quench of 6 small cells in LAMMPS (80 atoms): 205 s on 4 vCPUs (AMD EPYC).", "r²SCAN relaxation, 6 runs (77 to 80 atoms): 11 to 76 s each on 16 vCPUs (AMD EPYC, Intel Xeon).", "r²SCAN single point, 6 runs (77 to 80 atoms): 7 to 11 s each on 16 vCPUs (Intel Xeon).", "HSE06 single point, 6 runs (77 to 80 atoms): 17 to 34 s each on 16 vCPUs (Intel Xeon)."]}